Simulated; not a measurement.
{"material": "P4/mmm TiAlN₂(001) [rock salt (100)] on F-43m ZnS(110)", "family": "metals on semiconductors and insulators", "design": {"substrate": "ZnS", "film": "TiAlN2", "fit": 1}, "method": "One abrupt interface between two stoichiometric slabs in vacuum, at 0 K, with the film strained to the substrate. Indices are on the axes of each space group's standard setting. Each crystal was relaxed beforehand in r²SCAN+rVV10 in VASP. The learned potential PET-MAD ranked its faces and endings, and with D3 chose the arrangement, and but for magnetic metals and some other magnets set the film's thinning and inner displacements and each slab's far face, which DFT holds as they are. r²SCAN+rVV10 in our DFT code (PAW, 480 eV, dipole correction) relaxed up to 6 Å on each side of the interface, and the same atoms of each slab alone, for up to three pairs of endings. The values are those of the pair with the highest work of separation less the cost of its two cuts, which is the potential's less what the bare slabs gain in DFT. Band edges are those of the unstrained bulk crystals in HSE06, plus any spin–orbit shift from r²SCAN in VASP, lined up by the atoms' potentials in each slab's middle, and followed to the interface along any field there.", "check_against_measurements": {"summary": "The barriers were compared with published measurements on 249 pairs, whatever face was measured and with a pair's two barriers related by its measured gap, and were 0.45 eV off for electrons and 0.53 for holes (root mean square), with the largest misses on wide gaps. Their differences between two substrates under one metal beat predicting none, though for electrons only narrowly without the gaps of over 5 eV, but those between two metals on one substrate didn't: they were 0.44 eV off against 0.38, though 70% of those measured at 0.2 eV or more had the right sign. The works were compared with those of 62 pairs, mostly from liquid drops on ceramics or glass and then raised by 28% (the median by which the solid metals' calculated surface energies exceed their liquids' measured surface tensions), and were 0.76 J/m² too high on average, most of all on nitrides, SiC and diamond, and their differences were worse than predicting none (1.04 against 0.54 J/m²). The dipole is unchecked. Where two metals' barriers were calculated to differ by 0.65 eV or more, the measured difference was typically a third of that, so a ranking of metals is the calculation's, and may not hold in real contacts. The 25 electron barriers that were calculated at 0.6 eV or less, with 1.5 eV or more for holes, were 0.5 eV too low on average. About a fifth of the library was added after this comparison: most of its magnets, ordered alloys and semimetals, every crystal of over 24 atoms, and those with Pr, Nd or a noble gas. Eleven electron barriers with those metals, seven of them Cr's, were then 0.77 eV off, or 0.43 without Cr on BN, which was 2.2 eV too low. Three more were stopped unfinished.", "properties": {"electron barrier": {"bar": "missed, with an error in a change of substrate of 0.63 eV, against a bar of 0.40 and 1.31 for predicting no change", "least_change_taken_as_resolved": "0.65 eV"}, "hole barrier": {"bar": "missed, with an error in a change of substrate of 0.80 eV, against a bar of 0.40 and 1.71 for predicting no change", "least_change_taken_as_resolved": "0.8 eV"}}, "failed": {"a barrier's change between two metals on one substrate": "an error of 0.44 eV, against a bar of 0.40 and 0.38 for predicting no change", "work of separation": "an error in a change of 1.04 J/m², against a bar of 0.45 and 0.54 for predicting no change"}}, "known_limit": "Against measurements of liquid metals on crystals with a gap, this method's works of separation did worse than predicting no change. They are those of ideal, clean faces, and can be many times the measured ones, above all on diamond, SiC and nitrides. Our DFT code often warns that a k-mesh, which is shifted off Γ, lacks the crystal's symmetry. For 107 bulk crystals with that warning, the HSE06 gaps were within 0.1 eV of VASP's. Its effect on the slabs is untested.", "warnings": ["Under this face, TiAlN₂'s ordered cell has planes with unlike shares of Al and Ti, where a random alloy's are alike. So its bare levels and the values belong to this ordering and ending, and needn't be the alloy's.", "TiAlN₂ is a small ordered cell, which stands for a crystal whose mixed atoms are usually disordered.", "Nothing tests how far the two crystals would react in time, or whether this interface could be grown. Other faces, endings or oxygen contents can give very different values."], "substrate": {"formula": "ZnS", "space_group": "F-43m", "lattice_lengths_A": [5.37, 5.37, 5.37], "face": "(110)", "cells_in_the_ending": 1, "outer_planes_before_relaxing": "ZnS, ZnS at 1.9 Å", "on_the_relaxed_bare_face": "each element's outermost atom lies at a depth of 0.0 Å for S and 0.6 Å for Zn", "hse06_gap_eV": 3.4, "r2scan_rvv10_gap_without_spin_orbit_coupling_eV": 2.7, "spin_orbit_coupling_included": true, "bare_ionisation_energy_eV": 6.79, "bare_electron_affinity_eV": 3.39}, "film": {"formula": "TiAlN2", "space_group": "P4/mmm", "lattice_lengths_A": [2.923, 2.923, 4.207], "face": "(001)", "cells_in_the_ending": 1, "outer_planes_before_relaxing": "TiN, AlN at 2.1 Å", "on_the_relaxed_bare_face": "each element's outermost atom lies at a depth of 0.0 Å for N, 0.0 Å for Ti and 2.1 Å for Al", "note": "The lattice lengths are the unstrained crystal's, and the bare levels the strained film's.", "bare_work_function_eV": 1.69}, "fit": "12 cells of TiAlN₂(001) on 5 of ZnS(110), with [1-30] along [1-11], in 102.0 Å² and 244 atoms; the film is strained by +2.7% and −3.2% in the plane and +0.5% along its normal", "values": {"electron_barrier_eV": 0.72, "hole_barrier_eV": 2.69, "work_of_separation_J_per_m2": 0.91, "shortest_distance_across_A": 2.6, "interface_dipole_eV": -2.42}, "standard_errors": {}, "definitions": {"electron_barrier_eV": "The substrate's conduction edge less the Fermi level.", "hole_barrier_eV": "The Fermi level less the substrate's valence edge.", "work_of_separation_J_per_m2": "The energy to part the interface into two relaxed slabs, with the film still strained.", "shortest_distance_across_A": "The shortest distance between an atom of the substrate and one of the film.", "interface_dipole_eV": "How far joining raises the film's levels against the substrate's, from where a common vacuum level puts them."}, "search": ["the learned potential PET-MAD, with D3's dispersion, relaxed 32 placings of 2 pairs of endings, and has a work of separation of 0.91 J/m² for this one", "ZnS ends, before relaxing and in one cell of its face, in ZnS, ZnS at 1.9 Å", "TiAlN₂ ends, before relaxing and in one cell of its face, in TiN, AlN at 2.1 Å", "TiAlN₂'s indices are on its ordered cell's axes, and its (001) is the (100) face of its parent rock salt"], "other_endings": ["in the same DFT with TiAlN₂ ending in AlN, TiN at 2.1 Å, which ranks 0.38 J/m² behind: electron barrier 0.45 eV, hole barrier 2.96 eV, dipole −1.24 eV and work of separation 0.55 J/m², with a bare work function of 2.60 eV for TiAlN₂ and N–Zn nearest across (its joined cell's furthest atom, of Zn, moved 0.57 Å)"], "bonding": "shortest distance across 2.60 Å (Ti–S, the film's atom first); contacts within 1.17 times their covalent radii and 0.7 Å of both atoms' shortest: Ti–S 4.9 per nm² at 2.60–2.90 Å, Ti–Zn 4.9 per nm² at 2.62–3.29 Å", "structure": {"cell_A": [[-7.595, 5.37, 0.0], [-3.798, -10.741, 0.0], [0.0, 0.0, 44.8]], "symbols": "Zn S Zn S Zn S Zn S Zn S Zn S Zn S Zn S Zn S Zn S Zn S Zn S Zn S Zn S Zn S Zn S Zn S Zn S Zn S Zn S Zn S Zn S Zn S Zn S Zn S Zn S Zn S Zn S Zn S Zn S Zn S Zn S Zn S Zn S Zn S Zn S Zn S Zn S Zn S Zn S Zn S Zn S Zn S Zn S Zn S Zn S Zn S Zn S Zn S Zn S Al N Ti N Al N Ti N Al N Ti N Al N Ti N Al N Ti N Al N Ti N Al N Ti N Al N Ti N Al N Ti N Al N Ti N Al N Ti N Al N Ti N Al N Ti N Al N Ti N Al N Ti N Al N Ti N Al N Ti N Al N Ti N Al N Ti N Al N Ti N Al N Ti N Al N Ti N Al N Ti N Al N Ti N Al N Ti N Al N Ti N Al N Ti N Al N Ti N Al N Ti N Al N Ti N Al N Ti N Al N Ti N Al N Ti N Al N Ti N Al N Ti N Al N Ti N", "substrate_atoms": 100, "positions_from_the_learned_potential_A": [[-5.7, -2.3, 7.76], [-3.8, -1.25, 7.19], [-7.59, -5.37, 9.14], [-5.7, -4.03, 9.24], [-5.7, -2.67, 11.14], [-7.59, -1.32, 11.09], [-3.8, -0.0, 13.01], [-5.7, -4.03, 13.01], [-5.7, -2.69, 14.91], [-3.8, -1.34, 14.91], [-7.6, -5.37, 16.81], [-5.7, -4.03, 16.81], [-5.7, -2.69, 18.71], [-7.6, -1.34, 18.71], [-7.6, -5.32, 20.52], [-5.66, -4.03, 20.64], [-5.67, -2.66, 22.51], [-7.58, -1.38, 22.51], [-7.49, -5.14, 23.92], [-5.55, -4.09, 24.45], [-5.7, 3.07, 7.76], [-7.6, -6.62, 7.19], [-7.59, -0.0, 9.14], [-5.7, 1.34, 9.24], [-5.7, 2.7, 11.14], [-7.59, 4.05, 11.09], [-7.6, -5.37, 13.01], [-5.7, 1.34, 13.01], [-5.7, 2.69, 14.91], [-7.6, -6.71, 14.91], [-7.6, 0.0, 16.81], [-5.7, 1.34, 16.81], [-5.7, 2.69, 18.71], [-7.6, 4.03, 18.71], [-7.6, -0.01, 20.61], [-5.72, 1.36, 20.64], [-5.85, 2.76, 22.5], [-7.66, 4.16, 22.52], [-7.53, -0.38, 24.64], [-5.89, 1.44, 24.41], [-1.9, -2.3, 7.76], [-7.6, 4.12, 7.19], [-3.8, -5.37, 9.14], [-1.9, -4.03, 9.24], [-1.9, -2.67, 11.14], [-3.8, -1.32, 11.09], [-0.0, -0.0, 13.01], [-1.9, -4.03, 13.01], [-1.9, -2.69, 14.91], [-7.6, 4.03, 14.91], [-3.8, -5.37, 16.81], [-1.9, -4.03, 16.81], [-1.9, -2.69, 18.71], [-3.8, -1.34, 18.71], [-3.75, -5.37, 20.57], [-1.89, -4.0, 20.67], [-1.84, -2.66, 22.6], [-3.78, -1.31, 22.56], [-3.65, -5.14, 23.89], [-1.81, -4.04, 24.49], [-5.7, -7.67, 7.76], [-3.8, -6.62, 7.19], [-3.8, -0.0, 9.14], [-5.7, -9.4, 9.24], [-5.7, -8.05, 11.14], [-7.59, -6.69, 11.09], [-3.8, -5.37, 13.01], [-1.9, 1.34, 13.01], [-5.7, -8.06, 14.91], [-3.8, -6.71, 14.91], [-3.8, 0.0, 16.81], [-1.9, 1.34, 16.81], [-5.7, -8.06, 18.71], [-7.6, -6.71, 18.71], [-3.82, 0.0, 20.59], [-1.92, 1.35, 20.62], [-5.74, -8.01, 22.46], [-7.66, -6.72, 22.37], [-3.91, 0.5, 23.92], [-5.97, -8.95, 24.52], [-9.5, -2.3, 7.76], [-7.6, -1.25, 7.19], [-7.59, 5.37, 9.14], [-9.49, -4.03, 9.24], [-9.49, -2.67, 11.14], [-3.8, -6.69, 11.09], [-7.6, -0.0, 13.01], [-9.49, -4.03, 13.01], [-9.49, -2.69, 14.91], [-7.6, -1.34, 14.91], [0.0, 0.0, 16.81], [-9.49, -4.03, 16.81], [-9.49, -2.69, 18.71], [-3.8, -6.71, 18.71], [-3.81, -10.72, 20.57], [-9.5, -4.01, 20.63], [-9.41, -2.79, 22.6], [-3.73, -6.82, 22.44], [-0.19, -0.14, 24.66], [-9.39, -4.13, 24.51], [-4.64, 1.88, 37.52], [-6.55, 0.98, 37.61], [-6.54, 0.98, 35.44], [-4.64, 1.88, 35.44], [-4.64, 1.88, 33.36], [-6.54, 0.98, 33.36], [-6.54, 0.99, 31.27], [-4.64, 1.88, 31.28], [-4.65, 1.88, 29.17], [-6.54, 0.98, 29.19], [-6.54, 0.95, 26.93], [-4.62, 1.87, 27.22], [-7.49, 2.77, 37.52], [-1.8, -3.49, 37.61], [-1.8, -3.49, 35.44], [-7.49, 2.77, 35.44], [-7.49, 2.77, 33.36], [-1.8, -3.49, 33.36], [-1.8, -3.49, 31.27], [-7.49, 2.77, 31.29], [-7.49, 2.75, 29.15], [-1.8, -3.48, 29.2], [-1.81, -3.51, 27.04], [-7.49, 2.75, 27.16], [-2.74, -1.7, 37.52], [-4.65, -2.6, 37.61], [-4.64, -2.6, 35.44], [-2.75, -1.7, 35.44], [-2.75, -1.7, 33.36], [-4.64, -2.6, 33.36], [-4.65, -2.6, 31.27], [-2.74, -1.7, 31.29], [-2.72, -1.72, 29.18], [-4.64, -2.59, 29.19], [-4.66, -2.59, 27.15], [-2.74, -1.7, 27.14], [-5.59, -0.81, 37.52], [-7.5, -1.7, 37.61], [-7.49, -1.7, 35.44], [-5.59, -0.81, 35.44], [-5.59, -0.81, 33.36], [-7.49, -1.7, 33.36], [-7.49, -1.7, 31.27], [-5.6, -0.81, 31.29], [-5.62, -0.8, 29.17], [-7.49, -1.69, 29.21], [-7.51, -1.69, 27.09], [-5.56, -0.81, 27.19], [-8.44, 0.09, 37.52], [-2.75, -6.18, 37.61], [-2.75, -6.18, 35.44], [-8.44, 0.09, 35.44], [-8.44, 0.09, 33.36], [-2.75, -6.18, 33.36], [-2.76, -6.18, 31.27], [-8.44, 0.09, 31.29], [-8.41, 0.11, 29.2], [-2.78, -6.18, 29.21], [-2.75, -6.17, 27.21], [-8.48, 0.1, 27.27], [-3.69, -4.39, 37.52], [-5.6, -5.28, 37.61], [-5.59, -5.28, 35.44], [-3.69, -4.39, 35.44], [-3.69, -4.39, 33.36], [-5.59, -5.28, 33.36], [-5.6, -5.29, 31.26], [-3.7, -4.39, 31.28], [-3.7, -4.38, 29.18], [-5.62, -5.29, 29.17], [-5.61, -5.26, 27.08], [-3.71, -4.39, 27.2], [-6.54, -3.49, 37.52], [-8.45, -4.39, 37.61], [-8.44, -4.39, 35.44], [-6.54, -3.49, 35.44], [-6.54, -3.49, 33.36], [-8.44, -4.39, 33.36], [-8.44, -4.39, 31.27], [-6.54, -3.49, 31.28], [-6.57, -3.49, 29.18], [-8.44, -4.4, 29.19], [-8.5, -4.37, 27.06], [-6.58, -3.47, 27.21], [-9.39, -2.6, 37.52], [-3.7, -8.86, 37.61], [-3.69, -8.86, 35.44], [-9.39, -2.6, 35.44], [-9.39, -2.6, 33.36], [-3.69, -8.86, 33.36], [-3.69, -8.86, 31.27], [-9.39, -2.6, 31.28], [-9.38, -2.6, 29.19], [-3.7, -8.85, 29.2], [-3.71, -8.89, 27.12], [-9.4, -2.57, 27.22], [-4.64, -7.07, 37.52], [-6.55, -7.97, 37.61], [-6.54, -7.97, 35.44], [-4.64, -7.07, 35.44], [-4.64, -7.07, 33.36], [-6.54, -7.97, 33.36], [-6.54, -7.96, 31.26], [-4.65, -7.07, 31.29], [-4.67, -7.07, 29.16], [-6.54, -7.95, 29.18], [-6.51, -7.99, 27.04], [-4.64, -7.07, 27.12], [-7.49, -6.18, 37.52], [-5.6, 3.67, 37.61], [-5.59, 3.67, 35.44], [-7.49, -6.18, 35.44], [-7.49, -6.18, 33.36], [-5.59, 3.67, 33.36], [-5.59, 3.67, 31.27], [-7.49, -6.18, 31.29], [-7.48, -6.18, 29.14], [-5.58, 3.66, 29.19], [-5.59, 3.65, 27.13], [-7.5, -6.18, 27.07], [-10.34, -5.28, 37.52], [-0.85, -0.81, 37.61], [-0.85, -0.81, 35.44], [-10.34, -5.28, 35.44], [-10.34, -5.28, 33.36], [-0.85, -0.81, 33.36], [-0.84, -0.82, 31.27], [-10.34, -5.28, 31.28], [-10.34, -5.29, 29.2], [-0.83, -0.83, 29.23], [-0.85, -0.83, 27.12], [-10.32, -5.3, 27.26], [-1.79, 0.98, 37.52], [-3.7, 0.09, 37.61], [-3.69, 0.09, 35.44], [-1.8, 0.98, 35.44], [-1.8, 0.98, 33.36], [-3.69, 0.09, 33.36], [-3.7, 0.08, 31.27], [-1.79, 0.98, 31.28], [-1.78, 0.99, 29.21], [-3.69, 0.07, 29.22], [-3.68, 0.09, 27.22], [-1.8, 0.96, 27.29]], "relaxed_positions_A": [[-5.7, -2.3, 7.76], [-3.8, -1.25, 7.19], [-7.59, -5.37, 9.14], [-5.7, -4.03, 9.24], [-5.7, -2.67, 11.14], [-7.59, -1.32, 11.09], [-3.8, 0.0, 13.01], [-5.7, -4.03, 13.01], [-5.7, -2.69, 14.91], [-3.8, -1.34, 14.91], [-7.6, -5.37, 16.81], [-5.7, -4.03, 16.81], [-5.7, -2.69, 18.71], [-7.6, -1.34, 18.71], [-7.61, -5.32, 20.54], [-5.66, -4.03, 20.61], [-5.68, -2.66, 22.5], [-7.59, -1.4, 22.47], [-7.52, -5.11, 24.01], [-5.57, -4.03, 24.46], [-5.7, 3.07, 7.76], [-7.6, -6.62, 7.19], [-7.59, -0.0, 9.14], [-5.7, 1.34, 9.24], [-5.7, 2.7, 11.14], [-7.59, 4.05, 11.09], [-7.6, -5.37, 13.01], [-5.7, 1.34, 13.01], [-5.7, 2.69, 14.91], [-7.6, -6.71, 14.91], [-7.6, 0.0, 16.81], [-5.7, 1.34, 16.81], [-5.7, 2.69, 18.71], [-7.6, 4.03, 18.71], [-7.6, 0.0, 20.62], [-5.71, 1.36, 20.64], [-5.84, 2.78, 22.53], [-7.67, 4.14, 22.51], [-7.52, -0.39, 24.59], [-5.88, 1.42, 24.41], [-1.9, -2.3, 7.76], [-7.6, 4.12, 7.19], [-3.8, -5.37, 9.14], [-1.9, -4.03, 9.24], [-1.9, -2.67, 11.14], [-3.8, -1.32, 11.09], [0.0, 0.0, 13.01], [-1.9, -4.03, 13.01], [-1.9, -2.69, 14.91], [-7.6, 4.03, 14.91], [-3.8, -5.37, 16.81], [-1.9, -4.03, 16.81], [-1.9, -2.69, 18.71], [-3.8, -1.34, 18.71], [-3.76, -5.38, 20.59], [-1.9, -4.0, 20.66], [-1.83, -2.69, 22.63], [-3.78, -1.32, 22.56], [-3.7, -5.14, 23.94], [-1.8, -4.1, 24.5], [-5.7, -7.67, 7.76], [-3.8, -6.62, 7.19], [-3.8, -0.0, 9.14], [-5.7, -9.4, 9.24], [-5.7, -8.05, 11.14], [-7.59, -6.69, 11.09], [-3.8, -5.37, 13.01], [-1.9, 1.34, 13.01], [-5.7, -8.06, 14.91], [-3.8, -6.71, 14.91], [-3.8, 0.0, 16.81], [-1.9, 1.34, 16.81], [-5.7, -8.06, 18.71], [-7.6, -6.71, 18.71], [-3.82, -0.0, 20.6], [-1.93, 1.36, 20.61], [-5.74, -8.0, 22.48], [-7.65, -6.69, 22.41], [-3.89, 0.51, 23.91], [-5.92, -9.0, 24.51], [-9.5, -2.3, 7.76], [-7.6, -1.25, 7.19], [-7.59, 5.37, 9.14], [-9.49, -4.03, 9.24], [-9.49, -2.67, 11.14], [-3.8, -6.69, 11.09], [-7.6, 0.0, 13.01], [-9.49, -4.03, 13.01], [-9.49, -2.69, 14.91], [-7.6, -1.34, 14.91], [0.0, 0.0, 16.81], [-9.49, -4.03, 16.81], [-9.49, -2.69, 18.71], [-3.8, -6.71, 18.71], [-3.82, -10.72, 20.59], [-9.51, -4.01, 20.61], [-9.43, -2.79, 22.61], [-3.75, -6.81, 22.45], [-0.23, -0.11, 24.61], [-9.47, -4.12, 24.52], [-4.63, 1.88, 37.57], [-6.54, 0.98, 37.66], [-6.53, 0.98, 35.5], [-4.64, 1.87, 35.49], [-4.64, 1.87, 33.41], [-6.53, 0.98, 33.41], [-6.56, 0.97, 31.32], [-4.62, 1.87, 31.32], [-4.65, 1.87, 29.22], [-6.54, 0.98, 29.21], [-6.52, 0.94, 26.91], [-4.62, 1.86, 27.24], [-7.48, 2.77, 37.57], [-1.79, -3.5, 37.66], [-1.79, -3.5, 35.5], [-7.48, 2.77, 35.49], [-7.48, 2.77, 33.41], [-1.79, -3.5, 33.41], [-1.74, -3.47, 31.31], [-7.47, 2.77, 31.33], [-7.49, 2.74, 29.15], [-1.79, -3.49, 29.22], [-1.8, -3.51, 27.03], [-7.48, 2.75, 27.16], [-2.74, -1.71, 37.57], [-4.64, -2.6, 37.66], [-4.64, -2.6, 35.5], [-2.74, -1.71, 35.49], [-2.74, -1.71, 33.41], [-4.64, -2.6, 33.41], [-4.68, -2.62, 31.3], [-2.75, -1.72, 31.34], [-2.7, -1.72, 29.22], [-4.64, -2.6, 29.22], [-4.66, -2.61, 27.16], [-2.73, -1.71, 27.14], [-5.58, -0.81, 37.57], [-7.49, -1.71, 37.66], [-7.48, -1.71, 35.5], [-5.58, -0.81, 35.49], [-5.58, -0.81, 33.41], [-7.48, -1.71, 33.41], [-7.45, -1.69, 31.32], [-5.57, -0.8, 31.33], [-5.62, -0.8, 29.2], [-7.48, -1.7, 29.24], [-7.49, -1.68, 27.04], [-5.56, -0.81, 27.19], [-8.43, 0.09, 37.57], [-2.74, -6.18, 37.66], [-2.74, -6.18, 35.5], [-8.43, 0.08, 35.49], [-8.43, 0.08, 33.41], [-2.74, -6.18, 33.41], [-2.77, -6.19, 31.3], [-8.46, 0.07, 31.32], [-8.4, 0.1, 29.21], [-2.78, -6.19, 29.23], [-2.75, -6.19, 27.2], [-8.47, 0.1, 27.28], [-3.68, -4.39, 37.57], [-5.59, -5.29, 37.66], [-5.58, -5.29, 35.5], [-3.69, -4.39, 35.49], [-3.69, -4.39, 33.41], [-5.58, -5.29, 33.41], [-5.6, -5.29, 31.29], [-3.67, -4.38, 31.32], [-3.68, -4.38, 29.21], [-5.61, -5.3, 29.19], [-5.6, -5.27, 27.08], [-3.7, -4.39, 27.2], [-6.53, -3.5, 37.57], [-8.44, -4.39, 37.66], [-8.43, -4.39, 35.5], [-6.53, -3.5, 35.49], [-6.53, -3.5, 33.41], [-8.43, -4.39, 33.41], [-8.39, -4.38, 31.31], [-6.54, -3.5, 31.32], [-6.57, -3.49, 29.19], [-8.41, -4.4, 29.22], [-8.48, -4.37, 27.08], [-6.57, -3.47, 27.23], [-9.38, -2.6, 37.57], [-3.69, -8.87, 37.66], [-3.69, -8.87, 35.5], [-9.38, -2.6, 35.49], [-9.38, -2.6, 33.41], [-3.69, -8.87, 33.41], [-3.73, -8.88, 31.3], [-9.38, -2.6, 31.32], [-9.36, -2.6, 29.23], [-3.69, -8.86, 29.22], [-3.69, -8.9, 27.13], [-9.39, -2.58, 27.24], [-4.63, -7.08, 37.57], [-6.54, -7.97, 37.66], [-6.53, -7.97, 35.5], [-4.64, -7.08, 35.49], [-4.64, -7.08, 33.41], [-6.53, -7.97, 33.41], [-6.49, -7.94, 31.3], [-4.63, -7.07, 31.33], [-4.66, -7.08, 29.17], [-6.52, -7.95, 29.2], [-6.49, -8.0, 27.04], [-4.63, -7.09, 27.1], [-7.48, -6.18, 37.57], [-5.59, 3.66, 37.66], [-5.58, 3.66, 35.5], [-7.48, -6.18, 35.49], [-7.48, -6.18, 33.41], [-5.58, 3.66, 33.41], [-5.62, 3.64, 31.3], [-7.51, -6.2, 31.33], [-7.48, -6.19, 29.17], [-5.56, 3.66, 29.21], [-5.58, 3.64, 27.14], [-7.49, -6.19, 27.04], [-10.33, -5.29, 37.57], [-0.84, -0.81, 37.66], [-0.84, -0.81, 35.5], [-10.33, -5.29, 35.49], [-10.33, -5.29, 33.41], [-0.84, -0.81, 33.41], [-0.82, -0.81, 31.32], [-10.31, -5.28, 31.32], [-10.32, -5.3, 29.23], [-0.82, -0.84, 29.26], [-0.83, -0.83, 27.06], [-10.3, -5.3, 27.29], [-1.79, 0.98, 37.57], [-3.69, 0.08, 37.66], [-3.69, 0.08, 35.5], [-1.79, 0.98, 35.49], [-1.79, 0.98, 33.41], [-3.69, 0.08, 33.41], [-3.68, 0.08, 31.31], [-1.8, 0.97, 31.32], [-1.77, 0.97, 29.23], [-3.68, 0.06, 29.24], [-3.67, 0.08, 27.23], [-1.78, 0.95, 27.3]], "largest_force_eV_per_A": 0.031}, "run_times": ["structure search with the learned potential PET-MAD and D3 (244 atoms): 346 s on 16 vCPUs (AMD EPYC).", "r²SCAN+rVV10 potentials and edges of a bulk crystal in our DFT code (2 atoms): 4 s on 16 vCPUs (AMD EPYC).", "HSE06 band edges of a bulk crystal in our DFT code (2 atoms): 9 s on 16 vCPUs (Intel Xeon).", "r²SCAN+rVV10 relaxation of a slab in our DFT code, 5 runs (100 to 244 atoms): 46 to 1,983 s each on 16 vCPUs (AMD EPYC, Intel Xeon).", "r²SCAN+rVV10 single point of a slab in our DFT code, 2 runs (244 atoms): 428 to 472 s each on 60 vCPUs (Intel Xeon).", "r²SCAN+rVV10 single point of a slab in our DFT code, 3 runs (100 to 144 atoms): 159 to 204 s each on 16 vCPUs (Intel Xeon)."]}